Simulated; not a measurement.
{"reaction": "TiH3Cl + BH3 → TiH4 + BH2Cl", "what": "Exchange of ligands in the gas: Cl on Ti changes places with H on the B of BH3.", "about": "One reaction of two uncharged molecules in the gas. The first is a precursor for atomic layer or chemical vapour deposition, a fragment of one or the product of its earlier exchanges, and the other a co-reactant, etchant, by-product or radical that it may meet. Such reactions run where doses overlap, and are only analogues of those on a surface. The reaction was listed by rule, so the same pair may react faster in another way, and its molecules may never have been made. Each is taken as a monomer, though some, such as BH3 and many of Al's, dimerise. Formulas show which atoms are joined, and no multiple bonds.", "method": {"program": "PySCF 2.15.1, in Gaussian basis sets with density fitting. Elements beyond Kr have scalar-relativistic core potentials, and lighter ones no relativity.", "search": "The learned potential OrbMol-v2 searched each molecule's shapes, conformers and spins. It sought the path from random guesses with the bonds half made, and by drawing the free molecules together, and followed each saddle down on both sides. Isomers of one complex are taken to interconvert freely.", "structures": "The lowest few forms of each molecule and the lowest path's saddles were relaxed in ωB97X-D3(BJ), in def2-TZVP with def2-SVP on C and H. So were that path's intermediates, and the reactants' complex and the deepest one where the potential binds them by over 34 kJ/mol, in one whole spin. That functional also gave the harmonic vibrations (by finite differences), the dipoles, the Mayer bond orders and the Hirshfeld charges, whose free atoms are spherical, spin-restricted Hartree–Fock ones.", "energies": "Single points on those structures in def2-TZVPD, with no counterpoise correction. ωB97M-V is the main method, and each molecule has the spin that is lowest in it. Open shells are unrestricted, and so is a singlet saddle, pair's complex or molecule with a partly filled d shell, where ωB97X-D3(BJ) finds that lower. Those states were tested for stability only in that functional, from which the others start. The d⁰ molecules of Cr, Ru and Os were tested too, unless a doubt says otherwise, but are taken as open shells only where all four functionals prefer that by 8 kJ/mol or more, since exact exchange favours it. Other singlet molecules are restricted and untested. r²SCAN has no exact exchange, and usually puts barriers too low. Spin–orbit coupling is left out, but for the levels of free O, OH and halogen atoms, which are from separate first-order PBE0 runs in our DFT code.", "CCSD(T)": "On restricted Hartree–Fock orbitals with a frozen core, in def2-TZVPP, plus MP2's change on going to def2-QZVPP. It isn't extrapolated to a complete basis. Transition metals' outer s and p shells, and the d shells of Ga to Br and In to I, are correlated in these valence bases with no counterpoise correction, which overbinds their saddles and complexes (by up to 26 kJ/mol, or 39%, in a few tests in MP2).", "thermal_terms": "Ideal gases at 1 bar, of rigid rotors with unscaled harmonic vibrations, each in one conformer. The entropy of modes under about 100 cm⁻¹ is damped by Grimme's formula. All the methods share these terms.", "rates": "Transition-state theory from the free reactants over each saddle, with Eckart's tunnelling. That is in series with their meeting, as hard spheres 5 Å across, and with the products' parting, by detailed balance with such a meeting (or for a single product, with its falling apart at kT/h). They're forward rates, in the limit of high pressure, with any complex in a steady state. An error of 10 kJ/mol changes one eightfold at 300 °C. The shared entropies' error can be tenfold too, and isn't in the spread."}, "known_errors": ["Against measurements on small molecules, ωB97M-V missed three of our five marks. Its reaction enthalpies are off by 7 kJ/mol on average (8%) in 27 cases with no transition metal, which passed, and by 20 (24%) in 14 with one, which missed. Its 16 rates of abstraction are off threefold on average, which passed. Its 12 other rates are off twentyfold, and their changes between like cases by 106%, which missed. The worst are its only two of transition metals: Ti(NMe2)4 with NH3 is ten million times too slow, for no known reason, and Fe(CO)4 with H2, which changes spin, 20,000 times too fast. Its 20 activation energies are off by 7 kJ/mol (42%), which missed. In that order CCSD(T), which lacks that Ti case, is off by 6%, 16%, elevenfold, eightfold and 21%. Four more cases have no calculated rate. Nearly all the rates are of silanes and germanes, and none is of Mo, W, Ru, Rh or Ir, nor of an exchange between centres, a silylation, an addition to an oxo or a transfer of O.", "In 47 random cases with a rate, most of them small, a separate search from other random starts gave one over ten times higher in 1 (2%), by 300,000 times, and over ten times lower in 2.", "DFT refines only the potential's lowest saddle for a stage, unless that fails. "], "molecules": {"TiH3Cl": {"spin": "singlet", "reacting_bonds": ["Ti–Cl 2.17 Å, order 1.12"], "dipole_D": 0.77, "symmetry_number": 3}, "BH3": {"spin": "singlet", "reacting_bonds": ["B–H 1.20 Å, order 0.98"], "charges_e": ["B +0.18"], "dipole_D": 0.0, "symmetry_number": 6}, "TiH4": {"spin": "singlet", "reacting_bonds": ["Ti–H 1.69 Å, order 0.97"], "dipole_D": 0.0, "symmetry_number": 12}, "BH2Cl": {"spin": "singlet", "reacting_bonds": ["B–Cl 1.74 Å, order 1.32"], "charges_e": ["B +0.17"], "dipole_D": 0.64, "symmetry_number": 2}}, "reaction_enthalpy_at_298_K_kJ_mol": {"ωB97M-V": 110.7, "PW6B95-D3(BJ)": 114.5, "PBE0-D3(BJ)": 113.5, "r²SCAN-D4": 121.1, "CCSD(T)": 124.9, "range": "14.2 kJ/mol, 12% of their mean size", "signs": "agree"}, "of_which_zero_point_kJ_mol": -3.7, "reaction_entropy_at_298_K_J_mol_K": -1.3, "ωB97M-V_reaction_free_energy_at_1_bar_kJ_mol": {"100 °C": 111.2, "200 °C": 111.4, "300 °C": 111.6, "400 °C": 111.8}, "paths": [{"whole_spin": "singlet", "tries": 64, "path": "The lowest found. A lower one may exist.", "stages": [{"no_barrier": "On the potential the free reactants can fall together into an intermediate with both the old and the new bonds with no barrier. ωB97X-D3(BJ) single points at 26 places on that approach, from +0 to -102 kJ/mol over those molecules in their lowest spins, show none over 4 kJ/mol, though one between two of them wouldn't show, and that functional and basis tend to bind more than ωB97M-V does."}, {"no_barrier": "On the potential the free products can fall together into an intermediate with both the old and the new bonds with no barrier. ωB97X-D3(BJ) single points at 29 places on that approach, from +1 to -230 kJ/mol over those molecules in their lowest spins, show none over 4 kJ/mol, though one between two of them wouldn't show, and that functional and basis tend to bind more than ωB97M-V does."}], "lowest_complexes_found": [{"what": "the reactants' complex", "enthalpy_over_the_free_reactants_at_298_K_kJ_mol": {"ωB97M-V": -231.8, "PW6B95-D3(BJ)": -250.6, "PBE0-D3(BJ)": -258.9, "r²SCAN-D4": -257.5, "range": "27.1 kJ/mol, 11% of their mean size", "signs": "agree"}, "entropy_at_298_K_J_mol_K": -143.9, "parting": ["Ti–Cl 2.18 Å, order 1.12", "B–H 1.27 Å, order 0.67"], "forming": ["Ti–H 1.92 Å, order 0.30", "B–Cl 3.83 Å, order 0.00"], "other_bonds_between_the_two": ["Ti–B 2.10 Å, order 0.64", "Ti–H 1.93 Å, order 0.29", "H–B 1.27 Å, order 0.67"], "charge_on_the_first_reactants_atoms_e": 0.09}, {"what": "an intermediate with both the old and the new bonds", "enthalpy_over_the_free_reactants_at_298_K_kJ_mol": {"ωB97M-V": -81.3, "PW6B95-D3(BJ)": -93.9, "PBE0-D3(BJ)": -99.1, "r²SCAN-D4": -90.5, "range": "17.8 kJ/mol, 20% of their mean size", "signs": "agree"}, "entropy_at_298_K_J_mol_K": -143.7, "parting": ["Ti–Cl 2.44 Å, order 0.49", "B–H 1.25 Å, order 0.74"], "forming": ["Ti–H 1.99 Å, order 0.25", "B–Cl 1.91 Å, order 0.86"], "other_bonds_between_the_two": ["Ti–B 2.24 Å, order 0.33", "Ti–H 1.99 Å, order 0.25"], "charge_on_the_first_reactants_atoms_e": 0.08}]}], "rates": {"no_saddle": "The methods enter only by the reaction's free energy, so their agreement says nothing of the rate's error.", "°C": [100, 200, 300, 400], "log10_rate_constant_cm3_per_molecule_and_s": {"ωB97M-V": [-24.9, -21.6, -19.4, -17.9], "PW6B95-D3(BJ)": [-25.5, -22.0, -19.8, -18.2], "PBE0-D3(BJ)": [-25.3, -21.9, -19.7, -18.1], "r²SCAN-D4": [-26.4, -22.7, -20.4, -18.7], "CCSD(T)": [-26.9, -23.2, -20.7, -19.0], "range": [2.0, 1.6, 1.3, 1.1]}, "ωB97M-V_log10_chance_per_collision": [-15.7, -12.5, -10.3, -8.8], "ωB97M-V_limited_at_300_°C_by": "the products' parting, so this is only a ceiling, and the need to line up can make the real rate far lower"}, "doubts": ["Some of these results are doubtful; see the notes after them."], "notes_on_the_results": {"doubts": ["At 100 °C and 1 bar a complex's free energy in ωB97M-V is 178 kJ/mol under both the free reactants' and the products'. So once collisions have cooled it the pair can be held there, and the products may come far more slowly than this rate, which counts only free reactants."]}, "run_times": ["search over shapes, conformers and spins, with the learned potential OrbMol-v2, 4 runs (4 to 5 atoms): 12 to 16 s each on 4 vCPUs (AMD EPYC, Intel Xeon).", "ωB97X-D3(BJ) relaxations and vibrations, and single points in four functionals, in PySCF, 4 runs (4 to 5 atoms): 14 to 47 s each on 4 vCPUs (AMD EPYC, Intel Xeon).", "search for a reaction's path, with the learned potential OrbMol-v2 (9 atoms): 145 s on 16 vCPUs (AMD EPYC).", "ωB97X-D3(BJ) single points along a path, in PySCF, 2 runs (9 atoms): 143 to 157 s each on 4 vCPUs (Intel Xeon).", "ωB97X-D3(BJ) relaxation of a complex, its vibrations, and single points in four functionals, in PySCF, 2 runs (9 atoms): 233 to 243 s each on 4 vCPUs (Intel Xeon).", "CCSD(T) in a triple-zeta basis, and MP2 in that and a quadruple-zeta one, in PySCF, 4 runs (4 to 5 atoms): 5 to 74 s each on 4 vCPUs (AMD EPYC)."]}